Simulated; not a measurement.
{"material": "I-42d ZnSnAs₂(110) on P31c Ge₃N₄(10-10)", "family": "junctions of semiconductors and insulators", "design": {"substrate": "Ge3N4", "film": "ZnSnAs2", "fit": 1}, "method": "One abrupt interface between two stoichiometric slabs in vacuum, at 0 K, with the film strained to the substrate. Indices are on the axes of each space group's standard setting. Each crystal was relaxed beforehand in r²SCAN+rVV10 in VASP. The learned potential PET-MAD ranked its faces and endings, and with D3 chose the arrangement, and but for magnetic metals and some other magnets set the film's thinning and inner displacements and each slab's far face, which DFT holds as they are. r²SCAN+rVV10 in our DFT code (PAW, 480 eV, dipole correction) relaxed up to 6 Å on each side of the interface, and the same atoms of each slab alone, for up to three pairs of endings. The values are those of the pair with the highest work of separation less the cost of its two cuts, which is the potential's less what the bare slabs gain in DFT. Band edges are those of the unstrained bulk crystals in HSE06, plus any spin–orbit shift from r²SCAN in VASP, lined up by the atoms' potentials in each slab's middle, and followed to the interface along any field there.", "check_against_measurements": {"summary": "The valence offsets were compared with published measurements on 103 pairs, whatever face was measured, and the conduction offsets on 40, many of them derived from measured gaps. They were 0.91 and 0.93 eV off (root mean square). Half of the valence offsets were within 0.38 eV, but 19 missed by over 1 eV, and the worst by 3.9 eV. Sorted afterwards, those with a face that is said to be made neutral by a partly filled plane, or with a warning of a field, did no better than predicting no change, and those with a gap of over 6 eV were about 1.2 eV off. The work and the dipole are unchecked. About a fifth of the library was added after this comparison: most of its magnets, ordered alloys and semimetals, every crystal of over 24 atoms, and those with Pr, Nd or a noble gas.", "properties": {"valence offset": {"bar": "missed, with a mean error in a change of 0.92 eV, against a bar of 0.35 and 1.76 for predicting no change", "least_change_taken_as_resolved": "0.95 eV"}, "conduction offset": {"bar": "missed, with a mean error in a change of 0.70 eV, against a bar of 0.35 and 1.42 for predicting no change", "least_change_taken_as_resolved": "0.95 eV"}}}, "known_limit": "Our DFT code often warns that a k-mesh, which is shifted off Γ, lacks the crystal's symmetry. For 107 bulk crystals with that warning, the HSE06 gaps were within 0.1 eV of VASP's. Its effect on the slabs is untested.", "warnings": ["Only those faces of Ge₃N₄ that have small cells were tried, so it may have one of lower energy.", "Nothing tests how far the two crystals would react in time, or whether this interface could be grown. Other faces, endings or oxygen contents can give very different values."], "caution": "Some of these results are doubtful; see the notes after them.", "substrate": {"formula": "Ge3N4", "space_group": "P31c", "lattice_lengths_A": [8.207, 8.207, 5.936], "face": "(10-10)", "cells_in_the_ending": 1, "outer_planes_before_relaxing": "Ge, GeN at 0.7 Å, N₄ at 1.3 Å, Ge at 1.8 Å (the cut goes through a plane of Ge₂, and leaves it partly filled, with Ge)", "on_the_relaxed_bare_face": "each element's outermost atom lies at a depth of 0.0 Å for Ge and 0.1 Å for N", "hse06_gap_eV": 3.82, "r2scan_rvv10_gap_without_spin_orbit_coupling_eV": 2.77, "spin_orbit_coupling_included": true, "bare_ionisation_energy_eV": 6.6, "bare_electron_affinity_eV": 2.78}, "film": {"formula": "ZnSnAs2", "space_group": "I-42d", "lattice_lengths_A": [5.851, 5.851, 11.709], "face": "(110)", "cells_in_the_ending": 1, "outer_planes_before_relaxing": "ZnSnAs₂, ZnSnAs₂ at 2.2 Å", "on_the_relaxed_bare_face": "each element's outermost atom lies at a depth of 0.0 Å for As, 0.7 Å for Sn and 0.8 Å for Zn", "note": "The lattice lengths are the unstrained crystal's, and the bare levels the strained film's.", "hse06_gap_eV": 0.64, "r2scan_rvv10_gap_without_spin_orbit_coupling_eV": 0.35, "spin_orbit_coupling_included": true, "bare_ionisation_energy_eV": 5.13, "bare_electron_affinity_eV": 4.49}, "fit": "2 cells of ZnSnAs₂(110) on 2 of Ge₃N₄(10-10), with [1-10] along [1-210], in 97.4 Å² and 256 atoms; the film is strained by +1.4% and −0.8% in the plane and −0.3% along its normal", "values": {"valence_offset_eV": 1.2, "conduction_offset_eV": -1.98, "work_of_separation_J_per_m2": 1.43, "shortest_distance_across_A": 1.86, "interface_dipole_eV": -0.27, "alignment": "straddling (type I), with the lower conduction edge in ZnSnAs₂ and the higher valence edge in ZnSnAs₂"}, "standard_errors": {}, "definitions": {"valence_offset_eV": "The film's valence edge less the substrate's.", "conduction_offset_eV": "The film's conduction edge less the substrate's.", "work_of_separation_J_per_m2": "The energy to part the interface into two relaxed slabs, with the film still strained.", "shortest_distance_across_A": "The shortest distance between an atom of the substrate and one of the film.", "interface_dipole_eV": "How far joining raises the film's levels against the substrate's, from where a common vacuum level puts them."}, "search": ["the learned potential PET-MAD, with D3's dispersion, relaxed 32 placings, and has a work of separation of 1.47 J/m² for this one", "Ge₃N₄ ends, before relaxing and in one cell of its face, in Ge, GeN at 0.7 Å, N₄ at 1.3 Å, Ge at 1.8 Å (the cut goes through a plane of Ge₂, and leaves it partly filled, with Ge)", "ZnSnAs₂ ends, before relaxing and in one cell of its face, in ZnSnAs₂, ZnSnAs₂ at 2.2 Å"], "other_endings": [], "bonding": "shortest distance across 1.86 Å (As–N, the film's atom first); contacts within 1.17 times their covalent radii and 0.7 Å of both atoms' shortest: As–N 3.1 per nm² at 1.86–1.91 Å, Sn–N 1.0 per nm² at 2.09 Å, Zn–Ge 1.0 per nm² at 2.31 Å, As–Ge 2.1 per nm² at 2.42 Å, Sn–Ge 1.0 per nm² at 2.67 Å", "structure": {"cell_A": [[0.0, 8.207, 0.0], [-11.871, 0.0, 0.0], [0.0, 0.0, 57.6]], "symbols": "Ge Ge N N N N N Ge Ge Ge Ge N N N N N N Ge Ge Ge Ge N N N N N Ge Ge Ge Ge N N N N N Ge Ge Ge Ge N N N N N N Ge Ge Ge Ge N N N N N Ge Ge Ge Ge N N N N N Ge Ge Ge Ge N N N N N N Ge Ge Ge Ge N N N N N Ge Ge Ge Ge N N N N N Ge Ge Ge Ge N N N N N N Ge Ge Ge Ge N N N N N Ge Ge Ge Ge N N N N N Ge Ge Ge Ge N N N N N N Ge Ge Ge Ge N N N N N Ge Ge Ge Ge N N N N N Ge Ge Ge Ge N N N N N N Ge Ge Ge Ge N N N N N Ge Ge As Zn Sn As As Zn Sn As As Zn Sn As As Zn Sn As As Zn Sn As As Zn Sn As As Zn Sn As As Zn Sn As As Zn Sn As As Zn Sn As As Zn Sn As As Zn Sn As As Zn Sn As As Zn Sn As As Zn Sn As As Zn Sn As As Zn Sn As As Zn Sn As As Zn Sn As As Zn Sn As As Zn Sn As As Zn Sn As", "substrate_atoms": 168, "positions_from_the_learned_potential_A": [[-0.08, 0.8, 7.22], [-3.19, 2.47, 7.91], [-4.22, 1.06, 7.36], [-1.42, 1.73, 7.85], [-3.68, 4.08, 7.57], [-5.83, 7.28, 7.8], [-2.79, 6.63, 8.19], [-4.12, 7.74, 8.46], [-1.19, 6.83, 9.02], [-1.25, 1.7, 9.76], [-3.12, 4.95, 9.03], [-1.34, 5.16, 9.75], [-2.87, 2.53, 9.86], [-4.24, 0.0, 10.23], [-1.21, 8.18, 10.27], [-5.73, 2.6, 10.27], [-4.37, 5.28, 10.41], [-0.03, 4.37, 10.75], [-4.21, 1.73, 10.81], [-4.18, 6.82, 11.39], [-1.2, 7.85, 12.04], [-5.68, 6.89, 12.46], [-2.71, 6.92, 12.47], [-0.37, 4.1, 12.57], [-4.32, 1.78, 12.64], [-1.35, 1.23, 12.96], [-0.0, 2.44, 13.25], [-0.0, 5.53, 13.67], [-2.97, 1.42, 13.83], [-2.97, 6.54, 14.26], [-4.32, 5.33, 14.55], [-1.35, 5.88, 14.87], [-3.34, 8.21, 14.94], [-5.68, 2.81, 15.04], [-2.71, 2.78, 15.05], [-4.17, 3.77, 15.51], [-1.21, 2.71, 16.12], [-1.21, 5.83, 16.7], [-2.97, 0.25, 16.72], [-1.35, 1.1, 16.99], [-2.71, 6.72, 17.29], [-4.17, 4.1, 17.31], [-1.2, 4.1, 17.31], [-5.68, 6.72, 17.33], [-4.32, 1.1, 17.63], [-0.0, 0.25, 17.89], [-4.17, 5.83, 17.92], [-4.17, 2.71, 18.5], [-1.21, 3.77, 19.11], [-5.68, 2.78, 19.56], [-2.71, 2.81, 19.58], [-0.37, 0.0, 19.68], [-4.32, 5.88, 19.75], [-1.35, 5.33, 20.07], [-0.0, 6.54, 20.36], [-0.0, 1.42, 20.78], [-2.97, 5.53, 20.94], [-2.97, 2.44, 21.37], [-4.32, 1.23, 21.66], [-1.35, 1.78, 21.98], [-3.34, 4.1, 22.05], [-5.68, 6.92, 22.14], [-2.71, 6.89, 22.16], [-4.18, 7.87, 22.61], [-1.2, 6.81, 23.22], [-1.22, 1.76, 23.8], [-2.94, 4.36, 23.84], [-1.35, 5.25, 24.24], [-2.74, 2.62, 24.39], [-4.22, 8.2, 24.39], [-1.2, 0.02, 24.36], [-5.7, 2.67, 24.39], [-4.29, 5.21, 24.77], [-11.84, 4.39, 25.17], [-4.23, 1.73, 24.97], [-4.17, 6.83, 25.63], [-1.25, 7.84, 26.14], [-5.74, 6.79, 26.63], [-2.85, 7.22, 26.81], [-0.13, 4.06, 26.99], [-4.4, 1.7, 26.79], [-1.49, 1.2, 27.07], [-0.09, 2.27, 27.46], [-3.17, 0.68, 27.75], [-6.01, 0.8, 7.22], [-9.12, 2.47, 7.91], [-10.16, 1.06, 7.36], [-7.36, 1.73, 7.85], [-9.62, 4.08, 7.57], [-11.76, 7.28, 7.8], [-8.73, 6.63, 8.19], [-10.06, 7.74, 8.46], [-7.12, 6.83, 9.02], [-7.19, 1.7, 9.76], [-9.06, 4.95, 9.03], [-7.27, 5.16, 9.75], [-8.8, 2.53, 9.86], [-10.17, 0.0, 10.23], [-7.15, 8.18, 10.27], [-11.66, 2.6, 10.27], [-10.31, 5.28, 10.41], [-5.96, 4.37, 10.75], [-10.14, 1.73, 10.81], [-10.12, 6.82, 11.39], [-7.14, 7.85, 12.04], [-11.61, 6.89, 12.46], [-8.64, 6.92, 12.47], [-6.31, 4.1, 12.57], [-10.26, 1.78, 12.64], [-7.29, 1.23, 12.96], [-5.94, 2.44, 13.25], [-5.94, 5.53, 13.67], [-8.9, 1.42, 13.83], [-8.9, 6.54, 14.26], [-10.26, 5.33, 14.55], [-7.29, 5.88, 14.87], [-9.28, 8.21, 14.94], [-11.61, 2.81, 15.04], [-8.64, 2.78, 15.05], [-10.11, 3.77, 15.51], [-7.14, 2.71, 16.12], [-7.14, 5.83, 16.7], [-8.9, 0.25, 16.72], [-7.29, 1.1, 16.99], [-8.64, 6.72, 17.29], [-10.1, 4.1, 17.31], [-7.14, 4.1, 17.31], [-11.61, 6.72, 17.33], [-10.26, 1.1, 17.63], [-5.94, 0.25, 17.89], [-10.11, 5.83, 17.92], [-10.11, 2.71, 18.5], [-7.14, 3.77, 19.11], [-11.61, 2.78, 19.56], [-8.64, 2.81, 19.58], [-6.31, 0.0, 19.68], [-10.26, 5.88, 19.75], [-7.29, 5.33, 20.07], [-5.94, 6.54, 20.36], [-5.94, 1.42, 20.78], [-8.9, 5.53, 20.94], [-8.9, 2.44, 21.37], [-10.26, 1.23, 21.66], [-7.29, 1.78, 21.98], [-9.28, 4.1, 22.05], [-11.61, 6.92, 22.14], [-8.64, 6.89, 22.16], [-10.11, 7.87, 22.6], [-7.14, 6.83, 23.21], [-7.17, 1.76, 23.8], [-8.92, 4.38, 23.85], [-7.3, 5.25, 24.15], [-8.68, 2.64, 24.39], [-10.14, 0.02, 24.37], [-7.13, 0.03, 24.37], [-11.65, 2.7, 24.42], [-10.23, 5.26, 24.83], [-5.92, 4.38, 25.02], [-10.17, 1.75, 24.95], [-10.1, 6.91, 25.66], [-7.13, 7.87, 26.15], [-11.62, 7.01, 26.73], [-8.75, 7.29, 26.81], [-6.22, 4.1, 26.83], [-10.33, 1.68, 26.77], [-7.3, 1.24, 27.07], [-5.97, 2.38, 27.5], [-9.01, 0.77, 27.72], [-11.72, 6.78, 50.33], [-10.48, 4.73, 49.66], [-10.5, 0.77, 49.69], [-11.76, 2.82, 50.38], [-8.59, 4.92, 48.17], [-1.1, 2.74, 48.22], [-1.21, 6.84, 48.09], [-2.65, 4.65, 47.96], [-11.59, 2.65, 46.14], [-10.11, 0.69, 46.0], [-10.09, 4.81, 46.01], [-11.59, 6.95, 45.91], [-2.68, 4.9, 44.06], [-7.12, 2.74, 43.96], [-1.19, 2.74, 43.96], [-8.61, 4.7, 43.86], [-11.57, 6.75, 42.0], [-10.09, 4.79, 41.9], [-10.09, 0.69, 41.9], [-11.59, 2.85, 41.8], [-8.62, 4.9, 39.94], [-1.19, 2.74, 39.83], [-7.12, 2.74, 39.84], [-2.67, 4.7, 39.74], [-11.57, 2.65, 37.87], [-10.09, 0.69, 37.78], [-10.09, 4.8, 37.77], [-11.59, 6.95, 37.68], [-2.68, 4.9, 35.81], [-1.19, 6.85, 35.71], [-1.19, 2.74, 35.72], [-8.61, 4.7, 35.61], [-11.59, 6.68, 33.76], [-9.99, 4.82, 33.53], [-10.21, 0.68, 33.74], [-11.6, 2.9, 33.54], [-8.82, 4.85, 31.34], [-7.36, 6.58, 32.01], [-7.28, 2.8, 31.66], [-2.66, 4.84, 31.43], [-11.6, 2.52, 29.83], [-9.92, 0.78, 29.87], [-10.92, 4.73, 28.7], [-11.5, 7.18, 28.66], [-5.78, 2.67, 50.33], [-4.55, 0.63, 49.66], [-4.56, 4.87, 49.69], [-5.83, 6.93, 50.38], [-2.65, 0.81, 48.17], [-7.03, 6.84, 48.22], [-7.14, 2.73, 48.09], [-8.58, 0.55, 47.96], [-5.65, 6.76, 46.14], [-4.17, 4.79, 46.0], [-4.15, 0.7, 46.01], [-5.66, 2.85, 45.91], [-8.62, 0.79, 44.06], [-1.19, 6.85, 43.96], [-7.12, 6.85, 43.96], [-2.67, 0.6, 43.86], [-5.64, 2.65, 42.0], [-4.16, 0.69, 41.9], [-4.16, 4.8, 41.9], [-5.65, 6.95, 41.8], [-2.68, 0.79, 39.94], [-7.12, 6.85, 39.83], [-1.19, 6.85, 39.84], [-8.61, 0.6, 39.74], [-5.64, 6.75, 37.87], [-4.16, 4.79, 37.78], [-4.16, 0.69, 37.77], [-5.65, 2.85, 37.68], [-8.62, 0.79, 35.81], [-7.12, 2.74, 35.71], [-7.12, 6.85, 35.72], [-2.67, 0.6, 35.61], [-5.65, 2.66, 33.75], [-4.15, 0.72, 33.68], [-4.12, 4.78, 33.62], [-5.59, 6.93, 33.58], [-2.61, 0.73, 31.83], [-1.36, 2.78, 31.64], [-0.99, 6.92, 31.43], [-8.55, 0.49, 31.75], [-6.16, 5.56, 27.97], [-4.3, 4.94, 29.59], [-4.43, 0.13, 30.04], [-5.39, 2.64, 29.83]], "relaxed_positions_A": [[-0.08, 0.8, 7.22], [-3.19, 2.47, 7.91], [-4.22, 1.06, 7.36], [-1.42, 1.73, 7.85], [-3.68, 4.08, 7.57], [-5.83, 7.28, 7.8], [-2.79, 6.63, 8.19], [-4.12, 7.74, 8.46], [-1.19, 6.83, 9.02], [-1.25, 1.7, 9.76], [-3.12, 4.95, 9.03], [-1.34, 5.16, 9.75], [-2.87, 2.53, 9.86], [-4.24, 0.0, 10.23], [-1.21, 8.18, 10.27], [-5.73, 2.6, 10.27], [-4.37, 5.28, 10.41], [-0.03, 4.37, 10.75], [-4.21, 1.73, 10.81], [-4.18, 6.82, 11.39], [-1.2, 7.85, 12.04], [-5.68, 6.89, 12.46], [-2.71, 6.92, 12.47], [-0.37, 4.1, 12.57], [-4.32, 1.78, 12.64], [-1.35, 1.23, 12.96], [-0.0, 2.44, 13.25], [-0.0, 5.53, 13.67], [-2.97, 1.42, 13.83], [-2.97, 6.54, 14.26], [-4.32, 5.33, 14.55], [-1.35, 5.88, 14.87], [-3.34, 8.21, 14.94], [-5.68, 2.81, 15.04], [-2.71, 2.78, 15.05], [-4.17, 3.77, 15.51], [-1.21, 2.71, 16.12], [-1.21, 5.83, 16.7], [-2.97, 0.25, 16.72], [-1.35, 1.1, 16.99], [-2.71, 6.72, 17.29], [-4.17, 4.1, 17.31], [-1.2, 4.1, 17.31], [-5.68, 6.72, 17.33], [-4.32, 1.1, 17.63], [-0.0, 0.25, 17.89], [-4.17, 5.83, 17.92], [-4.17, 2.71, 18.5], [-1.21, 3.77, 19.11], [-5.68, 2.78, 19.56], [-2.71, 2.81, 19.58], [-0.37, 0.0, 19.68], [-4.32, 5.88, 19.75], [-1.35, 5.33, 20.07], [-0.0, 6.54, 20.36], [-0.0, 1.42, 20.78], [-2.97, 5.53, 20.94], [-2.97, 2.44, 21.37], [-4.32, 1.23, 21.66], [-1.35, 1.78, 21.98], [-3.34, 4.1, 22.05], [-5.68, 6.92, 22.14], [-2.71, 6.89, 22.16], [-4.18, 7.87, 22.61], [-1.2, 6.82, 23.23], [-1.22, 1.76, 23.81], [-2.96, 4.36, 23.84], [-1.37, 5.27, 24.25], [-2.73, 2.62, 24.39], [-4.2, 8.2, 24.4], [-1.18, 0.02, 24.38], [-5.69, 2.67, 24.38], [-4.3, 5.21, 24.77], [-11.86, 4.4, 25.17], [-4.22, 1.73, 24.98], [-4.18, 6.82, 25.64], [-1.26, 7.83, 26.16], [-5.74, 6.81, 26.63], [-2.85, 7.19, 26.82], [-0.19, 4.05, 27.01], [-4.39, 1.7, 26.79], [-1.49, 1.16, 27.14], [-0.08, 2.24, 27.47], [-3.21, 0.65, 27.78], [-6.01, 0.8, 7.22], [-9.12, 2.47, 7.91], [-10.16, 1.06, 7.36], [-7.36, 1.73, 7.85], [-9.62, 4.08, 7.57], [-11.76, 7.28, 7.8], [-8.73, 6.63, 8.19], [-10.06, 7.74, 8.46], [-7.12, 6.83, 9.02], [-7.19, 1.7, 9.76], [-9.06, 4.95, 9.03], [-7.27, 5.16, 9.75], [-8.8, 2.53, 9.86], [-10.17, 0.0, 10.23], [-7.15, 8.18, 10.27], [-11.66, 2.6, 10.27], [-10.31, 5.28, 10.41], [-5.96, 4.37, 10.75], [-10.14, 1.73, 10.81], [-10.12, 6.82, 11.39], [-7.14, 7.85, 12.04], [-11.61, 6.89, 12.46], [-8.64, 6.92, 12.47], [-6.31, 4.1, 12.57], [-10.26, 1.78, 12.64], [-7.29, 1.23, 12.96], [-5.94, 2.44, 13.25], [-5.94, 5.53, 13.67], [-8.9, 1.42, 13.83], [-8.9, 6.54, 14.26], [-10.26, 5.33, 14.55], [-7.29, 5.88, 14.87], [-9.28, 8.21, 14.94], [-11.61, 2.81, 15.04], [-8.64, 2.78, 15.05], [-10.11, 3.77, 15.51], [-7.14, 2.71, 16.12], [-7.14, 5.83, 16.7], [-8.9, 0.25, 16.72], [-7.29, 1.1, 16.99], [-8.64, 6.72, 17.29], [-10.1, 4.1, 17.31], [-7.14, 4.1, 17.31], [-11.61, 6.72, 17.33], [-10.26, 1.1, 17.63], [-5.94, 0.25, 17.89], [-10.11, 5.83, 17.92], [-10.11, 2.71, 18.5], [-7.14, 3.77, 19.11], [-11.61, 2.78, 19.56], [-8.64, 2.81, 19.58], [-6.31, 0.0, 19.68], [-10.26, 5.88, 19.75], [-7.29, 5.33, 20.07], [-5.94, 6.54, 20.36], [-5.94, 1.42, 20.78], [-8.9, 5.53, 20.94], [-8.9, 2.44, 21.37], [-10.26, 1.23, 21.66], [-7.29, 1.78, 21.98], [-9.28, 4.1, 22.05], [-11.61, 6.92, 22.14], [-8.64, 6.89, 22.16], [-10.11, 7.87, 22.61], [-7.14, 6.83, 23.21], [-7.17, 1.77, 23.8], [-8.93, 4.39, 23.85], [-7.32, 5.25, 24.16], [-8.68, 2.64, 24.38], [-10.13, 0.01, 24.39], [-7.12, 0.03, 24.36], [-11.66, 2.7, 24.44], [-10.24, 5.26, 24.87], [-5.93, 4.38, 25.02], [-10.17, 1.75, 24.96], [-10.09, 6.91, 25.7], [-7.12, 7.89, 26.15], [-11.63, 7.0, 26.8], [-8.73, 7.32, 26.84], [-6.25, 4.11, 26.83], [-10.33, 1.67, 26.77], [-7.29, 1.29, 27.02], [-5.95, 2.41, 27.5], [-8.96, 0.84, 27.73], [-11.67, 6.8, 50.31], [-10.44, 4.76, 49.64], [-10.45, 0.79, 49.67], [-11.72, 2.85, 50.36], [-8.54, 4.94, 48.14], [-1.05, 2.76, 48.2], [-1.16, 6.86, 48.07], [-2.6, 4.68, 47.93], [-11.54, 2.68, 46.12], [-10.06, 0.72, 45.98], [-10.04, 4.83, 45.99], [-11.55, 6.98, 45.89], [-2.63, 4.92, 44.04], [-7.08, 2.77, 43.94], [-1.14, 2.77, 43.94], [-8.56, 4.72, 43.84], [-11.53, 6.77, 41.98], [-10.05, 4.82, 41.88], [-10.05, 0.72, 41.88], [-11.54, 2.87, 41.78], [-8.57, 4.92, 39.91], [-1.14, 2.77, 39.81], [-7.08, 2.77, 39.82], [-2.63, 4.72, 39.72], [-11.53, 2.67, 37.85], [-10.05, 0.71, 37.76], [-10.05, 4.82, 37.75], [-11.54, 6.97, 37.66], [-2.63, 4.92, 35.79], [-1.14, 6.87, 35.69], [-1.14, 2.77, 35.69], [-8.56, 4.72, 35.59], [-11.53, 6.7, 33.67], [-9.92, 4.83, 33.49], [-10.15, 0.72, 33.71], [-11.57, 2.93, 33.52], [-8.79, 4.9, 31.29], [-7.27, 6.59, 31.95], [-7.21, 2.87, 31.58], [-2.7, 4.79, 31.36], [-11.57, 2.48, 29.84], [-9.74, 0.91, 29.91], [-11.1, 4.74, 28.73], [-11.4, 7.23, 28.68], [-5.73, 2.7, 50.31], [-4.5, 0.65, 49.64], [-4.51, 4.9, 49.67], [-5.78, 6.95, 50.36], [-2.61, 0.84, 48.14], [-6.99, 6.87, 48.2], [-7.1, 2.76, 48.07], [-8.54, 0.58, 47.93], [-5.61, 6.78, 46.12], [-4.13, 4.82, 45.98], [-4.11, 0.73, 45.99], [-5.61, 2.87, 45.89], [-8.57, 0.82, 44.04], [-1.14, 6.87, 43.94], [-7.08, 6.87, 43.94], [-2.63, 0.62, 43.84], [-5.59, 2.67, 41.98], [-4.11, 0.71, 41.88], [-4.11, 4.82, 41.88], [-5.6, 6.97, 41.78], [-2.63, 0.82, 39.91], [-7.08, 6.87, 39.81], [-1.14, 6.87, 39.82], [-8.56, 0.62, 39.72], [-5.59, 6.77, 37.85], [-4.11, 4.82, 37.76], [-4.11, 0.72, 37.75], [-5.6, 2.87, 37.66], [-8.57, 0.82, 35.79], [-7.08, 2.77, 35.69], [-7.08, 6.87, 35.69], [-2.63, 0.62, 35.59], [-5.63, 2.68, 33.7], [-4.11, 0.75, 33.67], [-4.1, 4.79, 33.63], [-5.54, 6.96, 33.57], [-2.68, 0.76, 31.7], [-1.34, 2.77, 31.64], [-1.15, 6.9, 31.48], [-8.43, 0.52, 31.78], [-6.18, 5.58, 27.97], [-4.25, 5.08, 29.45], [-4.58, 0.04, 29.99], [-5.29, 2.68, 29.81]], "largest_force_eV_per_A": 0.072}, "notes_on_the_results": {"warnings": ["Alone, the slab of Ge₃N₄ has states deep in its gap, as a face that isn't fully reconstructed does. Its bare levels, the dipole and the work may therefore be far from a real surface's, and so may the line-up where the crystals hardly bond.", "The joined cell has rearranged, moving an atom of As in ZnSnAs₂ by 2.1 Å, and another search could end elsewhere.", "The crystals have begun to react or mix, and the values include that. These atoms have lost at least half of their shortest bonds to their own crystal, and are bonded to the other: 1 As of ZnSnAs₂ (from Sn to N)."]}, "run_times": ["structure search with the learned potential PET-MAD and D3 (256 atoms): 1,022 s on 16 vCPUs (AMD EPYC).", "r²SCAN+rVV10 potentials and edges of a bulk crystal in our DFT code, 2 runs (8 to 28 atoms): 6 to 26 s each on 16 vCPUs (AMD EPYC).", "HSE06 band edges of a bulk crystal in our DFT code (28 atoms): 16 s on 60 vCPUs (AMD EPYC).", "HSE06 band edges of a bulk crystal in our DFT code (8 atoms): 9 s on 16 vCPUs (AMD EPYC).", "r²SCAN+rVV10 relaxation of a slab in our DFT code, 3 runs (88 to 256 atoms): 117 to 1,083 s each on 16 vCPUs (AMD EPYC, Intel Xeon).", "r²SCAN+rVV10 single point of a slab in our DFT code (256 atoms): 304 s on 60 vCPUs (Intel Xeon).", "r²SCAN+rVV10 single point of a slab in our DFT code, 2 runs (88 to 168 atoms): 71 to 132 s each on 16 vCPUs (AMD EPYC)."]}